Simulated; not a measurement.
{"series": "Ordered monolayers: R = 1H,1H,2H,2H-perfluorodecyl; bare Cu(110); 3.72 molecules per nm²", "what_changes": "the head", "about": "These values are gathered from the members' own records, and the series may have further members that aren't given here. A pair of members is compared in the methods that have both. The methods disagree on it if two put it in opposite orders, each by more than any stated margin, and it's otherwise too close to tell if one is within that margin. Signs are counted likewise. A percentage is null where the mean size is within the margin. Agreement between methods doesn't show that they're right.", "quantities": [{"quantity": "the energy of the equation, per molecule, in eV", "methods_and_checks": ["Plane-wave PAW DFT in VASP 6.6.1, at 0 K with no vibrations. rev-vdW-DF2 relaxed the structures, and r²SCAN+rVV10, optB88-vdW and BEEF-vdW are single points on those. This slab is thin: in single points with six more planes, two layers bound about 0.05 eV (2 to 5%) more weakly, and their changes of work function were up to 0.1 eV more negative, which is a third of the smaller. These calculations missed our marks against measured monolayers, as their changes of work function are off by 69 to 87%, mostly too negative, and their energies are unchecked. A second, harder search of 55 random layers found a packing over 0.1 eV lower for 3 of them, by up to 0.3 eV (16%). It moved their changes of work function, which depend strongly on the packing, by about 0.14 eV (12%) on average, and by up to 1.6 eV."], "members": [{"member": "R–COOH → RCOO* + ½ H₂", "rev-vdW-DF2": -1.67, "r²SCAN+rVV10": -2.19, "optB88-vdW": -2.25, "BEEF-vdW": -1.65}, {"member": "R–NH₂ → RNH₂*", "rev-vdW-DF2": -1.56, "r²SCAN+rVV10": -1.88, "optB88-vdW": -2.07, "BEEF-vdW": -1.48}, {"member": "R–PO(OH)₂ → RPO₃H* + ½ H₂", "rev-vdW-DF2": -2.59, "r²SCAN+rVV10": -3.14, "optB88-vdW": -3.21, "BEEF-vdW": -2.41}, {"member": "R–SH → RS* + ½ H₂", "rev-vdW-DF2": -2.09, "r²SCAN+rVV10": -2.49, "optB88-vdW": -2.59, "BEEF-vdW": -2.02}], "agreement": {"margin": 0.1, "all methods": {"on_each_member's_sign": {"agree": 4, "disagree": 0}, "on_each_pair's_order": {"agree": 6, "disagree": 0}}, "r²SCAN+rVV10 against rev-vdW-DF2": {"on_each_member's_sign": {"agree": 4, "disagree": 0}, "on_each_pair's_order": {"agree": 6, "disagree": 0}, "mean_difference": -0.448, "mean_absolute_difference_as_percent_of_the_mean_size": 22.6, "mean_absolute_difference_in_changes_between_members_as_percent_of_their_mean_size": 23.1}, "optB88-vdW against rev-vdW-DF2": {"on_each_member's_sign": {"agree": 4, "disagree": 0}, "on_each_pair's_order": {"agree": 6, "disagree": 0}, "mean_difference": -0.552, "mean_absolute_difference_as_percent_of_the_mean_size": 27.9, "mean_absolute_difference_in_changes_between_members_as_percent_of_their_mean_size": 12.3}, "BEEF-vdW against rev-vdW-DF2": {"on_each_member's_sign": {"agree": 4, "disagree": 0}, "on_each_pair's_order": {"agree": 6, "disagree": 0}, "mean_difference": 0.0875, "mean_absolute_difference_as_percent_of_the_mean_size": 4.4, "mean_absolute_difference_in_changes_between_members_as_percent_of_their_mean_size": 14.0}}}, {"quantity": "the change of work function, in eV", "methods_and_checks": ["Plane-wave PAW DFT in VASP 6.6.1, at 0 K with no vibrations. rev-vdW-DF2 relaxed the structures, and r²SCAN+rVV10, optB88-vdW and BEEF-vdW are single points on those. This slab is thin: in single points with six more planes, two layers bound about 0.05 eV (2 to 5%) more weakly, and their changes of work function were up to 0.1 eV more negative, which is a third of the smaller. These calculations missed our marks against measured monolayers, as their changes of work function are off by 69 to 87%, mostly too negative, and their energies are unchecked. A second, harder search of 55 random layers found a packing over 0.1 eV lower for 3 of them, by up to 0.3 eV (16%). It moved their changes of work function, which depend strongly on the packing, by about 0.14 eV (12%) on average, and by up to 1.6 eV."], "members": [{"member": "R–COOH → RCOO* + ½ H₂", "rev-vdW-DF2": 1.38, "r²SCAN+rVV10": 1.41, "optB88-vdW": 1.42, "BEEF-vdW": 1.57}, {"member": "R–NH₂ → RNH₂*", "rev-vdW-DF2": -1.16, "r²SCAN+rVV10": -1.2, "optB88-vdW": -1.12, "BEEF-vdW": -1.05}, {"member": "R–PO(OH)₂ → RPO₃H* + ½ H₂", "rev-vdW-DF2": 0.95, "r²SCAN+rVV10": 1.01, "optB88-vdW": 0.98, "BEEF-vdW": 1.13}, {"member": "R–SH → RS* + ½ H₂", "rev-vdW-DF2": 0.78, "r²SCAN+rVV10": 0.81, "optB88-vdW": 0.84, "BEEF-vdW": 0.95}], "agreement": {"margin": 0.3, "all methods": {"on_each_member's_sign": {"agree": 4, "disagree": 0}, "on_each_pair's_order": {"agree": 5, "disagree": 0, "too_close_to_tell": 1}}, "r²SCAN+rVV10 against rev-vdW-DF2": {"on_each_member's_sign": {"agree": 4, "disagree": 0}, "on_each_pair's_order": {"agree": 5, "disagree": 0, "too_close_to_tell": 1}, "mean_difference": 0.02, "mean_absolute_difference_as_percent_of_the_mean_size": 3.7, "mean_absolute_difference_in_changes_between_members_as_percent_of_their_mean_size": 3.9}, "optB88-vdW against rev-vdW-DF2": {"on_each_member's_sign": {"agree": 4, "disagree": 0}, "on_each_pair's_order": {"agree": 5, "disagree": 0, "too_close_to_tell": 1}, "mean_difference": 0.0425, "mean_absolute_difference_as_percent_of_the_mean_size": 4.0, "mean_absolute_difference_in_changes_between_members_as_percent_of_their_mean_size": 1.2}, "BEEF-vdW against rev-vdW-DF2": {"on_each_member's_sign": {"agree": 4, "disagree": 0}, "on_each_pair's_order": {"agree": 5, "disagree": 0, "too_close_to_tell": 1}, "mean_difference": 0.162, "mean_absolute_difference_as_percent_of_the_mean_size": 15.2, "mean_absolute_difference_in_changes_between_members_as_percent_of_their_mean_size": 3.2}}}]}